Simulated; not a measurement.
{"material": "F-43m AlP(110) on Pnma GeS(100)", "family": "junctions of semiconductors and insulators", "design": {"substrate": "GeS", "film": "AlP", "fit": 1}, "method": "One abrupt interface between two stoichiometric slabs in vacuum, at 0 K, with the film strained to the substrate. Indices are on the axes of each space group's standard setting. Each crystal was relaxed beforehand in r²SCAN+rVV10 in VASP. The learned potential PET-MAD ranked its faces and endings, and with D3 chose the arrangement, and but for magnetic metals and some other magnets set the film's thinning and inner displacements and each slab's far face, which DFT holds as they are. r²SCAN+rVV10 in our DFT code (PAW, 480 eV, dipole correction) relaxed up to 6 Å on each side of the interface, and the same atoms of each slab alone, for up to three pairs of endings. The values are those of the pair with the highest work of separation less the cost of its two cuts, which is the potential's less what the bare slabs gain in DFT. Band edges are those of the unstrained bulk crystals in HSE06, plus any spin–orbit shift from r²SCAN in VASP, lined up by the atoms' potentials in each slab's middle, and followed to the interface along any field there.", "check_against_measurements": {"summary": "The valence offsets were compared with published measurements on 103 pairs, whatever face was measured, and the conduction offsets on 40, many of them derived from measured gaps. They were 0.91 and 0.93 eV off (root mean square). Half of the valence offsets were within 0.38 eV, but 19 missed by over 1 eV, and the worst by 3.9 eV. Sorted afterwards, those with a face that is said to be made neutral by a partly filled plane, or with a warning of a field, did no better than predicting no change, and those with a gap of over 6 eV were about 1.2 eV off. The work and the dipole are unchecked. About a fifth of the library was added after this comparison: most of its magnets, ordered alloys and semimetals, every crystal of over 24 atoms, and those with Pr, Nd or a noble gas.", "properties": {"valence offset": {"bar": "missed, with a mean error in a change of 0.92 eV, against a bar of 0.35 and 1.76 for predicting no change", "least_change_taken_as_resolved": "0.95 eV"}, "conduction offset": {"bar": "missed, with a mean error in a change of 0.70 eV, against a bar of 0.35 and 1.42 for predicting no change", "least_change_taken_as_resolved": "0.95 eV"}}}, "known_limit": "Our DFT code often warns that a k-mesh, which is shifted off Γ, lacks the crystal's symmetry. For 107 bulk crystals with that warning, the HSE06 gaps were within 0.1 eV of VASP's. Its effect on the slabs is untested.", "warnings": ["Nothing tests how far the two crystals would react in time, or whether this interface could be grown. Other faces, endings or oxygen contents can give very different values."], "substrate": {"formula": "GeS", "space_group": "Pnma", "lattice_lengths_A": [10.519, 3.602, 4.409], "face": "(100)", "cells_in_the_ending": 1, "outer_planes_before_relaxing": "GeS, GeS at 2.5 Å", "on_the_relaxed_bare_face": "each element's outermost atom lies at a depth of 0.0 Å for Ge and 0.3 Å for S", "hse06_gap_eV": 1.69, "r2scan_rvv10_gap_without_spin_orbit_coupling_eV": 1.3, "spin_orbit_coupling_included": true, "bare_ionisation_energy_eV": 5.16, "bare_electron_affinity_eV": 3.47}, "film": {"formula": "AlP", "space_group": "F-43m", "lattice_lengths_A": [5.464, 5.464, 5.464], "face": "(110)", "cells_in_the_ending": 1, "outer_planes_before_relaxing": "AlP, AlP at 1.9 Å", "on_the_relaxed_bare_face": "each element's outermost atom lies at a depth of 0.0 Å for P and 0.6 Å for Al", "note": "The lattice lengths are the unstrained crystal's, and the bare levels the strained film's.", "hse06_gap_eV": 2.27, "r2scan_rvv10_gap_without_spin_orbit_coupling_eV": 1.86, "spin_orbit_coupling_included": false, "bare_ionisation_energy_eV": 6.3, "bare_electron_affinity_eV": 4.03}, "fit": "6 cells of AlP(110) on 8 of GeS(100), with [1-10] along [01-1], in 127.1 Å² and 280 atoms; the film is strained by +2.8% and −2.4% in the plane and −0.3% along its normal", "values": {"valence_offset_eV": -0.39, "conduction_offset_eV": 0.19, "work_of_separation_J_per_m2": 0.42, "shortest_distance_across_A": 2.37, "interface_dipole_eV": 0.75, "alignment": "straddling (type I), with the lower conduction edge in GeS and the higher valence edge in GeS"}, "standard_errors": {}, "definitions": {"valence_offset_eV": "The film's valence edge less the substrate's.", "conduction_offset_eV": "The film's conduction edge less the substrate's.", "work_of_separation_J_per_m2": "The energy to part the interface into two relaxed slabs, with the film still strained.", "shortest_distance_across_A": "The shortest distance between an atom of the substrate and one of the film.", "interface_dipole_eV": "How far joining raises the film's levels against the substrate's, from where a common vacuum level puts them."}, "search": ["the learned potential PET-MAD, with D3's dispersion, relaxed 32 placings, and has a work of separation of 0.34 J/m² for this one", "GeS ends, before relaxing and in one cell of its face, in GeS, GeS at 2.5 Å", "AlP ends, before relaxing and in one cell of its face, in AlP, AlP at 1.9 Å"], "other_endings": [], "bonding": "shortest distance across 2.37 Å (Al–S, the film's atom first); contacts within 1.17 times their covalent radii and 0.7 Å of both atoms' shortest: Al–S 1.6 per nm² at 2.37–2.39 Å, P–Ge 2.4 per nm² at 2.48–2.62 Å, Al–Ge 2.4 per nm² at 2.72–2.81 Å", "structure": {"cell_A": [[-7.204, 8.819, 0.0], [-10.806, -4.409, 0.0], [0.0, 0.0, 57.6]], "symbols": "Ge S S Ge Ge S S Ge Ge S S Ge Ge S S Ge Ge S S Ge Ge S S Ge Ge S S Ge Ge S S Ge Ge S S Ge Ge S S Ge Ge S S Ge Ge S S Ge Ge S S Ge Ge S S Ge Ge S S Ge Ge S S Ge Ge S S Ge Ge S S Ge Ge S S Ge Ge S S Ge Ge S S Ge Ge S S Ge Ge S S Ge Ge S S Ge Ge S S Ge Ge S S Ge Ge S S Ge Ge S S Ge Ge S S Ge Ge S S Ge Ge S S Ge Ge S S Ge Ge S S Ge Ge S S Ge Ge S S Ge Ge S S Ge Ge S S Ge Ge S S Ge Ge S S Ge Ge S S Ge Al P Al P Al P Al P Al P Al P Al P Al P Al P Al P Al P Al P Al P Al P Al P Al P Al P Al P Al P Al P Al P Al P Al P Al P Al P Al P Al P Al P Al P Al P Al P Al P Al P Al P Al P Al P Al P Al P Al P Al P Al P Al P Al P Al P Al P Al P Al P Al P Al P Al P Al P Al P Al P Al P Al P Al P Al P Al P Al P Al P", "substrate_atoms": 160, "positions_from_the_learned_potential_A": [[-4.5, -1.76, 6.81], [-6.3, -0.16, 7.12], [-11.7, 6.47, 9.15], [-13.5, 4.87, 9.45], [-4.5, -0.58, 12.17], [-6.3, -2.17, 12.47], [-11.71, 4.44, 14.54], [-13.51, 6.03, 14.83], [-4.5, -1.63, 17.43], [-6.3, -0.03, 17.73], [-11.71, 6.58, 19.8], [-13.51, 4.99, 20.09], [-4.5, -0.58, 22.69], [-6.3, -2.17, 22.99], [-11.71, 4.44, 25.06], [-13.51, 6.03, 25.35], [-4.34, -1.41, 27.9], [-6.21, 0.07, 28.56], [-11.5, 6.62, 31.21], [-13.58, 5.23, 31.49], [-8.11, 2.65, 6.81], [-9.9, 4.25, 7.12], [-8.1, 2.06, 9.15], [-9.9, 0.46, 9.45], [-8.1, 3.83, 12.17], [-9.91, 2.24, 12.47], [-8.1, 0.03, 14.54], [-9.91, 1.63, 14.83], [-8.1, 2.78, 17.43], [-9.91, 4.38, 17.73], [-8.1, 2.17, 19.8], [-9.91, 0.58, 20.09], [-8.1, 3.83, 22.69], [-9.91, 2.24, 22.99], [-8.1, 0.03, 25.06], [-9.91, 1.63, 25.35], [-8.15, 2.89, 28.0], [-9.98, 4.5, 28.68], [-8.14, 2.26, 30.34], [-9.93, 0.49, 30.88], [-8.11, 7.06, 6.81], [-2.7, -0.16, 7.12], [-8.1, 6.47, 9.15], [-9.9, 4.87, 9.45], [-8.1, 8.24, 12.17], [-9.91, 6.64, 12.47], [-8.1, 4.44, 14.54], [-9.91, 6.03, 14.83], [-8.1, 7.19, 17.43], [-2.7, -0.03, 17.73], [-8.1, 6.58, 19.8], [-9.91, 4.99, 20.09], [-8.1, 8.24, 22.69], [-9.91, 6.64, 22.99], [-8.1, 4.44, 25.06], [-9.91, 6.03, 25.35], [-8.04, 7.19, 28.06], [-2.6, -0.05, 28.32], [-7.98, 6.59, 30.41], [-9.68, 5.13, 30.96], [-4.5, 2.65, 6.81], [-6.3, 4.25, 7.12], [-4.5, 2.06, 9.15], [-6.3, 0.46, 9.45], [-4.5, 3.83, 12.17], [-6.3, 2.24, 12.47], [-4.5, 0.03, 14.54], [-6.3, 1.63, 14.83], [-4.5, 2.78, 17.43], [-6.3, 4.38, 17.73], [-4.5, 2.17, 19.8], [-6.3, 0.58, 20.09], [-4.5, 3.83, 22.69], [-6.3, 2.24, 22.99], [-4.5, 0.03, 25.06], [-6.3, 1.63, 25.35], [-4.44, 2.73, 28.1], [-6.25, 4.31, 28.12], [-4.53, 2.36, 30.5], [-6.32, 0.93, 30.78], [-15.31, 2.65, 6.81], [-17.11, 4.25, 7.12], [-15.31, 2.06, 9.15], [-6.3, 4.87, 9.45], [-15.31, 3.83, 12.17], [-6.3, 6.64, 12.47], [-4.5, 4.44, 14.54], [-6.3, 6.03, 14.83], [-15.31, 2.78, 17.43], [-17.11, 4.38, 17.73], [-15.31, 2.17, 19.8], [-6.3, 4.99, 20.09], [-15.31, 3.83, 22.69], [-6.3, 6.64, 22.99], [-4.5, 4.44, 25.06], [-6.3, 6.03, 25.35], [-15.22, 2.87, 28.05], [-17.07, 4.47, 28.44], [-15.3, 2.08, 30.44], [-6.23, 4.77, 30.7], [-11.71, -1.76, 6.81], [-13.51, -0.16, 7.12], [-11.7, -2.35, 9.15], [-2.7, 0.46, 9.45], [-11.71, -0.58, 12.17], [-2.7, 2.24, 12.47], [-0.9, 0.03, 14.54], [-2.7, 1.63, 14.83], [-11.71, -1.63, 17.43], [-13.51, -0.03, 17.73], [-11.71, -2.24, 19.8], [-2.7, 0.58, 20.09], [-11.71, -0.58, 22.69], [-2.7, 2.24, 22.99], [-0.9, 0.03, 25.06], [-2.7, 1.63, 25.35], [-11.55, -1.4, 27.53], [-13.41, -0.11, 28.58], [-11.39, -2.35, 31.22], [-2.7, 0.72, 31.36], [-11.71, 2.65, 6.81], [-13.51, 4.25, 7.12], [-11.7, 2.06, 9.15], [-13.5, 0.46, 9.45], [-11.71, 3.83, 12.17], [-13.51, 2.24, 12.47], [-11.71, 0.03, 14.54], [-13.51, 1.63, 14.83], [-11.71, 2.78, 17.43], [-13.51, 4.38, 17.73], [-11.71, 2.17, 19.8], [-13.51, 0.58, 20.09], [-11.71, 3.83, 22.69], [-13.51, 2.24, 22.99], [-11.71, 0.03, 25.06], [-13.51, 1.63, 25.35], [-11.74, 2.86, 28.19], [-13.49, 4.37, 28.44], [-11.73, 2.22, 30.54], [-13.45, 0.76, 30.8], [-8.11, -1.76, 6.81], [-9.9, -0.16, 7.12], [-8.1, -2.35, 9.15], [-9.9, -3.95, 9.45], [-8.1, -0.58, 12.17], [-9.91, -2.17, 12.47], [-15.31, 4.44, 14.54], [-9.91, -2.78, 14.83], [-8.1, -1.63, 17.43], [-9.91, -0.03, 17.73], [-8.1, -2.24, 19.8], [-9.91, -3.83, 20.09], [-8.1, -0.58, 22.69], [-9.91, -2.17, 22.99], [-15.31, 4.44, 25.06], [-9.91, -2.78, 25.35], [-8.02, -1.58, 28.06], [-9.85, -0.0, 28.06], [-8.13, -1.87, 30.35], [-9.5, -3.77, 30.77], [-6.59, 3.69, 50.17], [-8.66, 4.44, 50.79], [-9.58, 3.6, 48.78], [-5.25, 4.89, 48.69], [-6.28, 3.95, 46.76], [-8.57, 4.51, 46.79], [-9.58, 3.6, 44.86], [-5.25, 4.89, 44.86], [-6.28, 3.96, 42.93], [-8.55, 4.53, 42.93], [-9.58, 3.6, 41.0], [-5.25, 4.89, 41.0], [-6.28, 3.96, 39.08], [-8.55, 4.53, 39.08], [-9.57, 3.62, 37.13], [-5.26, 4.85, 37.13], [-6.32, 3.92, 35.19], [-8.58, 4.55, 35.16], [-9.72, 3.62, 33.26], [-5.36, 4.9, 33.29], [-4.19, 0.75, 50.17], [-6.26, 1.5, 50.79], [-7.18, 0.66, 48.78], [-2.85, 1.95, 48.69], [-3.88, 1.01, 46.76], [-6.17, 1.57, 46.79], [-7.18, 0.66, 44.86], [-2.85, 1.95, 44.86], [-3.87, 1.02, 42.93], [-6.15, 1.59, 42.93], [-7.18, 0.66, 41.0], [-2.85, 1.95, 41.0], [-3.87, 1.02, 39.08], [-6.15, 1.59, 39.08], [-7.2, 0.66, 37.15], [-2.84, 1.96, 37.18], [-3.92, 1.03, 35.32], [-6.19, 1.53, 35.16], [-7.16, 0.4, 33.29], [-2.89, 1.97, 33.47], [-10.79, 0.02, 50.17], [-12.86, 0.76, 50.79], [-13.78, -0.08, 48.78], [-9.45, 1.22, 48.69], [-10.49, 0.28, 46.76], [-12.77, 0.83, 46.79], [-13.78, -0.08, 44.86], [-9.45, 1.22, 44.86], [-10.48, 0.29, 42.93], [-12.75, 0.85, 42.93], [-13.78, -0.08, 41.0], [-9.45, 1.22, 41.0], [-10.48, 0.29, 39.08], [-12.75, 0.85, 39.08], [-13.77, -0.08, 37.13], [-9.47, 1.24, 37.14], [-10.45, 0.35, 35.17], [-12.75, 0.82, 35.15], [-13.93, -0.11, 33.28], [-9.36, 1.26, 33.24], [-8.99, 6.63, 50.17], [-3.86, -1.44, 50.79], [-11.98, 6.54, 48.78], [-7.65, 7.83, 48.69], [-8.68, 6.89, 46.76], [-3.77, -1.37, 46.79], [-11.98, 6.53, 44.86], [-7.65, 7.83, 44.86], [-8.68, 6.9, 42.93], [-3.75, -1.35, 42.93], [-11.98, 6.53, 41.0], [-7.65, 7.83, 41.0], [-8.68, 6.9, 39.08], [-3.75, -1.35, 39.08], [-11.98, 6.52, 37.18], [-7.63, 7.85, 37.2], [-8.63, 6.95, 35.27], [-3.69, -1.31, 35.33], [-11.9, 6.4, 33.56], [-7.81, 7.9, 33.33], [-8.39, -2.92, 50.17], [-10.46, -2.18, 50.79], [-11.38, -3.02, 48.78], [-7.05, -1.72, 48.69], [-8.08, -2.66, 46.76], [-10.37, -2.1, 46.79], [-11.38, -3.02, 44.86], [-7.05, -1.72, 44.86], [-8.08, -2.65, 42.93], [-10.35, -2.09, 42.93], [-11.38, -3.02, 41.0], [-7.05, -1.72, 41.0], [-8.08, -2.65, 39.08], [-10.35, -2.09, 39.08], [-11.36, -3.0, 37.15], [-7.04, -1.71, 37.19], [-8.04, -2.69, 35.29], [-10.27, -2.01, 35.25], [-11.44, -3.01, 33.5], [-6.97, -1.93, 33.37], [-13.19, 2.96, 50.17], [-15.27, 3.7, 50.79], [-16.18, 2.86, 48.78], [-11.86, 4.16, 48.69], [-12.89, 3.22, 46.76], [-15.17, 3.77, 46.79], [-16.18, 2.86, 44.86], [-11.85, 4.16, 44.86], [-12.88, 3.23, 42.93], [-15.16, 3.79, 42.93], [-16.18, 2.86, 41.0], [-11.85, 4.16, 41.0], [-12.88, 3.23, 39.08], [-15.16, 3.79, 39.08], [-16.19, 2.82, 37.2], [-11.86, 4.15, 37.18], [-12.89, 3.18, 35.28], [-15.15, 3.77, 35.3], [-16.51, 2.73, 33.73], [-11.97, 4.1, 33.39]], "relaxed_positions_A": [[-4.5, -1.76, 6.81], [-6.3, -0.16, 7.12], [-11.7, 6.47, 9.15], [-13.5, 4.87, 9.45], [-4.5, -0.58, 12.17], [-6.3, -2.17, 12.47], [-11.71, 4.44, 14.54], [-13.51, 6.03, 14.83], [-4.5, -1.63, 17.43], [-6.3, -0.03, 17.73], [-11.71, 6.58, 19.8], [-13.51, 4.99, 20.09], [-4.5, -0.58, 22.69], [-6.3, -2.17, 22.99], [-11.71, 4.44, 25.06], [-13.51, 6.03, 25.35], [-4.32, -1.33, 27.7], [-6.2, 0.07, 28.48], [-11.51, 6.63, 31.18], [-13.6, 5.23, 31.38], [-8.11, 2.65, 6.81], [-9.9, 4.25, 7.12], [-8.1, 2.06, 9.15], [-9.9, 0.46, 9.45], [-8.1, 3.83, 12.17], [-9.91, 2.24, 12.47], [-8.1, 0.03, 14.54], [-9.91, 1.63, 14.83], [-8.1, 2.78, 17.43], [-9.91, 4.38, 17.73], [-8.1, 2.17, 19.8], [-9.91, 0.58, 20.09], [-8.1, 3.83, 22.69], [-9.91, 2.24, 22.99], [-8.1, 0.03, 25.06], [-9.91, 1.63, 25.35], [-8.15, 2.91, 27.97], [-9.97, 4.51, 28.65], [-8.14, 2.23, 30.3], [-9.93, 0.53, 30.81], [-8.11, 7.06, 6.81], [-2.7, -0.16, 7.12], [-8.1, 6.47, 9.15], [-9.9, 4.87, 9.45], [-8.1, 8.24, 12.17], [-9.91, 6.64, 12.47], [-8.1, 4.44, 14.54], [-9.91, 6.03, 14.83], [-8.1, 7.19, 17.43], [-2.7, -0.03, 17.73], [-8.1, 6.58, 19.8], [-9.91, 4.99, 20.09], [-8.1, 8.24, 22.69], [-9.91, 6.64, 22.99], [-8.1, 4.44, 25.06], [-9.91, 6.03, 25.35], [-8.05, 7.23, 28.03], [-2.61, 0.01, 28.32], [-7.99, 6.62, 30.37], [-9.69, 5.13, 30.93], [-4.5, 2.65, 6.81], [-6.3, 4.25, 7.12], [-4.5, 2.06, 9.15], [-6.3, 0.46, 9.45], [-4.5, 3.83, 12.17], [-6.3, 2.24, 12.47], [-4.5, 0.03, 14.54], [-6.3, 1.63, 14.83], [-4.5, 2.78, 17.43], [-6.3, 4.38, 17.73], [-4.5, 2.17, 19.8], [-6.3, 0.58, 20.09], [-4.5, 3.83, 22.69], [-6.3, 2.24, 22.99], [-4.5, 0.03, 25.06], [-6.3, 1.63, 25.35], [-4.44, 2.75, 28.07], [-6.26, 4.34, 28.08], [-4.52, 2.36, 30.46], [-6.31, 0.9, 30.72], [-15.31, 2.65, 6.81], [-17.11, 4.25, 7.12], [-15.31, 2.06, 9.15], [-6.3, 4.87, 9.45], [-15.31, 3.83, 12.17], [-6.3, 6.64, 12.47], [-4.5, 4.44, 14.54], [-6.3, 6.03, 14.83], [-15.31, 2.78, 17.43], [-17.11, 4.38, 17.73], [-15.31, 2.17, 19.8], [-6.3, 4.99, 20.09], [-15.31, 3.83, 22.69], [-6.3, 6.64, 22.99], [-4.5, 4.44, 25.06], [-6.3, 6.03, 25.35], [-15.22, 2.9, 28.05], [-17.07, 4.47, 28.44], [-15.29, 2.1, 30.43], [-6.25, 4.81, 30.64], [-11.71, -1.76, 6.81], [-13.51, -0.16, 7.12], [-11.7, -2.35, 9.15], [-2.7, 0.46, 9.45], [-11.71, -0.58, 12.17], [-2.7, 2.24, 12.47], [-0.9, 0.03, 14.54], [-2.7, 1.63, 14.83], [-11.71, -1.63, 17.43], [-13.51, -0.03, 17.73], [-11.71, -2.24, 19.8], [-2.7, 0.58, 20.09], [-11.71, -0.58, 22.69], [-2.7, 2.24, 22.99], [-0.9, 0.03, 25.06], [-2.7, 1.63, 25.35], [-11.55, -1.35, 27.45], [-13.42, -0.1, 28.54], [-11.42, -2.37, 31.19], [-2.69, 0.68, 31.31], [-11.71, 2.65, 6.81], [-13.51, 4.25, 7.12], [-11.7, 2.06, 9.15], [-13.5, 0.46, 9.45], [-11.71, 3.83, 12.17], [-13.51, 2.24, 12.47], [-11.71, 0.03, 14.54], [-13.51, 1.63, 14.83], [-11.71, 2.78, 17.43], [-13.51, 4.38, 17.73], [-11.71, 2.17, 19.8], [-13.51, 0.58, 20.09], [-11.71, 3.83, 22.69], [-13.51, 2.24, 22.99], [-11.71, 0.03, 25.06], [-13.51, 1.63, 25.35], [-11.74, 2.9, 28.13], [-13.49, 4.43, 28.42], [-11.72, 2.26, 30.48], [-13.44, 0.76, 30.76], [-8.11, -1.76, 6.81], [-9.9, -0.16, 7.12], [-8.1, -2.35, 9.15], [-9.9, -3.95, 9.45], [-8.1, -0.58, 12.17], [-9.91, -2.17, 12.47], [-15.31, 4.44, 14.54], [-9.91, -2.78, 14.83], [-8.1, -1.63, 17.43], [-9.91, -0.03, 17.73], [-8.1, -2.24, 19.8], [-9.91, -3.83, 20.09], [-8.1, -0.58, 22.69], [-9.91, -2.17, 22.99], [-15.31, 4.44, 25.06], [-9.91, -2.78, 25.35], [-8.01, -1.55, 27.99], [-9.86, 0.04, 28.02], [-8.11, -1.86, 30.29], [-9.5, -3.73, 30.75], [-6.6, 3.69, 50.16], [-8.67, 4.43, 50.78], [-9.59, 3.59, 48.77], [-5.26, 4.89, 48.68], [-6.29, 3.95, 46.74], [-8.58, 4.5, 46.78], [-9.59, 3.59, 44.84], [-5.26, 4.89, 44.84], [-6.28, 3.96, 42.92], [-8.56, 4.52, 42.92], [-9.59, 3.59, 40.99], [-5.26, 4.89, 40.99], [-6.28, 3.96, 39.06], [-8.56, 4.52, 39.06], [-9.58, 3.61, 37.11], [-5.27, 4.85, 37.11], [-6.32, 3.93, 35.16], [-8.58, 4.56, 35.15], [-9.73, 3.62, 33.29], [-5.38, 4.91, 33.24], [-4.2, 0.75, 50.16], [-6.27, 1.49, 50.78], [-7.19, 0.65, 48.77], [-2.86, 1.95, 48.68], [-3.89, 1.01, 46.74], [-6.18, 1.56, 46.78], [-7.18, 0.65, 44.84], [-2.86, 1.95, 44.84], [-3.88, 1.02, 42.92], [-6.16, 1.58, 42.92], [-7.18, 0.65, 40.99], [-2.86, 1.95, 40.99], [-3.88, 1.02, 39.06], [-6.16, 1.58, 39.06], [-7.2, 0.66, 37.13], [-2.84, 1.96, 37.16], [-3.93, 1.02, 35.29], [-6.2, 1.54, 35.15], [-7.18, 0.41, 33.28], [-2.93, 1.96, 33.42], [-10.8, 0.01, 50.16], [-12.87, 0.76, 50.78], [-13.79, -0.08, 48.77], [-9.46, 1.21, 48.68], [-10.49, 0.27, 46.74], [-12.78, 0.83, 46.78], [-13.79, -0.09, 44.84], [-9.46, 1.21, 44.84], [-10.49, 0.28, 42.92], [-12.76, 0.85, 42.92], [-13.79, -0.09, 40.99], [-9.46, 1.21, 40.99], [-10.49, 0.28, 39.06], [-12.76, 0.85, 39.06], [-13.78, -0.08, 37.11], [-9.48, 1.23, 37.12], [-10.45, 0.35, 35.13], [-12.76, 0.83, 35.12], [-13.94, -0.12, 33.28], [-9.38, 1.27, 33.19], [-9.0, 6.63, 50.16], [-3.87, -1.45, 50.78], [-11.99, 6.53, 48.77], [-7.66, 7.83, 48.68], [-8.69, 6.88, 46.74], [-3.78, -1.38, 46.78], [-11.99, 6.53, 44.84], [-7.66, 7.83, 44.84], [-8.69, 6.9, 42.92], [-3.76, -1.36, 42.92], [-11.99, 6.53, 40.99], [-7.66, 7.83, 40.99], [-8.69, 6.9, 39.06], [-3.76, -1.36, 39.06], [-11.99, 6.52, 37.16], [-7.64, 7.85, 37.18], [-8.64, 6.95, 35.24], [-3.71, -1.32, 35.29], [-11.94, 6.41, 33.52], [-7.83, 7.9, 33.29], [-8.4, -2.93, 50.16], [-10.47, -2.18, 50.78], [-11.39, -3.02, 48.77], [-7.06, -1.73, 48.68], [-8.09, -2.67, 46.74], [-10.38, -2.11, 46.78], [-11.39, -3.02, 44.84], [-7.06, -1.73, 44.84], [-8.09, -2.66, 42.92], [-10.36, -2.09, 42.92], [-11.39, -3.02, 40.99], [-7.06, -1.73, 40.99], [-8.09, -2.66, 39.06], [-10.36, -2.09, 39.06], [-11.36, -3.0, 37.12], [-7.06, -1.72, 37.16], [-8.05, -2.69, 35.25], [-10.29, -2.01, 35.22], [-11.47, -3.0, 33.47], [-7.0, -1.92, 33.31], [-13.2, 2.95, 50.16], [-15.27, 3.7, 50.78], [-16.19, 2.86, 48.77], [-11.86, 4.15, 48.68], [-12.9, 3.21, 46.74], [-15.18, 3.77, 46.78], [-16.19, 2.85, 44.84], [-11.86, 4.15, 44.84], [-12.89, 3.22, 42.92], [-15.16, 3.78, 42.92], [-16.19, 2.85, 40.99], [-11.86, 4.15, 40.99], [-12.89, 3.22, 39.06], [-15.16, 3.78, 39.06], [-16.2, 2.82, 37.17], [-11.87, 4.14, 37.16], [-12.9, 3.19, 35.25], [-15.17, 3.77, 35.25], [-16.51, 2.75, 33.64], [-11.99, 4.1, 33.35]], "largest_force_eV_per_A": 0.039}, "run_times": ["structure search with the learned potential PET-MAD and D3 (280 atoms): 650 s on 16 vCPUs (AMD EPYC).", "r²SCAN+rVV10 potentials and edges of a bulk crystal in our DFT code, 2 runs (2 to 8 atoms): 6 to 12 s each on 16 vCPUs (AMD EPYC, Intel Xeon).", "HSE06 band edges of a bulk crystal in our DFT code, 2 runs (2 to 8 atoms): 4 to 6 s each on 16 vCPUs (AMD EPYC).", "r²SCAN+rVV10 relaxation of a slab in our DFT code, 3 runs (120 to 280 atoms): 80 to 917 s each on 16 vCPUs (AMD EPYC, Intel Xeon).", "r²SCAN+rVV10 single point of a slab in our DFT code, 3 runs (120 to 280 atoms): 40 to 272 s each on 16 vCPUs (AMD EPYC)."]}